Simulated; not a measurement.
{"formula": "PdSb2S4", "space_group": "P2_1/c", "property": "Seebeck coefficient against doping and temperature", "of": {"carriers": "holes"}, "method": {"name": "Boltzmann equation at a constant relaxation time, on HSE06's bands with spin–orbit coupling, as our own script fitted them to its levels and r²SCAN's", "program": "The DFT code and BoltzTraP2 26.3.1", "known_error": "In our tests on 16 doped crystals with gaps under 1 eV in r²SCAN, it missed 66 measured coefficients by 20 μV/K in the median, and nine in ten by under 70. Our checks add no k-points between the lines that a note describes, so a value can occasionally be off by several times what they show, above all where many bands cross near an edge, as in a supercell."}, "notes": ["Each mass is that of one parabolic band with as many holes and the same conductivity or Seebeck coefficient.", "The values without an axis are for grains of all orientations side by side. In so low a symmetry the axes are the conductivity's principal ones, which are found anew at each doping and temperature.", "While one sign of carrier conducts, the coefficient depends on how the relaxation time changes with energy, and not on its length. The second set of values has scattering in proportion to the density of states, which in doped crystals missed measurements by more, nearly always falling short, and sometimes had the wrong sign.", "The highest power factor is sought among the dopings of 10¹⁷ to 10²¹ per cm³ that give the coefficient the carriers' own sign, and leave the Fermi level within 0.5 eV of the gap.", "Doping only moves the Fermi level in the static crystal's bands, which is crude at 10²¹ per cm³. Phonon drag and polarons are left out, and whether the crystal can be so doped or so heated isn't calculated.", "The remaining notes are on the crystal's structure and ground state.", "Without spin–orbit coupling, a narrow gap in r²SCAN+rVV10 of a compound of Sb, Te, Hg or Tl can be too wide as well as too narrow."], "values": {"net_doping_per_cm3": [1e+18, 1e+19, 1e+20, 1e+21], "seebeck_coefficient_microvolt_per_K": {"300 K": [440, 247, 89, 23], "600 K": [532, 336, 155, 49], "900 K": [589, 393, 205, 76]}, "seebeck_coefficient_with_scattering_by_density_of_states_microvolt_per_K": {"300 K": [393, 202, 54, -12], "600 K": [478, 282, 104, -15], "900 K": [527, 330, 142, -5]}, "seebeck_coefficient_by_axis_microvolt_per_K": {"best conducting": {"300 K": [437, 243, 84, 26], "600 K": [525, 329, 147, 49], "900 K": [580, 383, 196, 71]}, "second": {"300 K": [444, 250, 93, 18], "600 K": [538, 342, 162, 47], "900 K": [596, 399, 212, 76]}, "third": {"300 K": [446, 253, 95, 26], "600 K": [543, 347, 165, 58], "900 K": [601, 407, 218, 90]}}, "conductivity_over_relaxation_time_1e18_per_ohm_m_s": {"300 K": [0.052, 0.52, 4.8, 30], "600 K": [0.048, 0.48, 4.5, 29], "900 K": [0.043, 0.43, 4.1, 26]}, "conductivity_over_relaxation_time_by_axis_1e18_per_ohm_m_s": {"best conducting": {"300 K": [0.08, 0.79, 7.1, 45], "600 K": [0.071, 0.7, 6.4, 42], "900 K": [0.061, 0.61, 5.6, 37]}, "second": {"300 K": [0.062, 0.62, 6.0, 36], "600 K": [0.059, 0.59, 5.7, 35], "900 K": [0.055, 0.55, 5.3, 33]}, "third": {"300 K": [0.014, 0.14, 1.4, 10], "600 K": [0.014, 0.14, 1.4, 9.8], "900 K": [0.013, 0.13, 1.3, 9.3]}}, "undoped_seebeck_coefficient_microvolt_per_K": {"900 K": 145}, "undoped_seebeck_coefficient_with_scattering_by_density_of_states_microvolt_per_K": {"900 K": 704}, "undoped_seebeck_coefficient_by_axis_microvolt_per_K": {"best conducting": {"900 K": 223}, "second": {"900 K": 342}, "third": {"900 K": -369}}, "undoped_conductivity_over_relaxation_time_1e18_per_ohm_m_s": {"900 K": 0.0019}, "undoped_conductivity_over_relaxation_time_by_axis_1e18_per_ohm_m_s": {"best conducting": {"900 K": 0.0025}, "second": {"900 K": 0.002}, "third": {"900 K": 0.0012}}, "undoped_carriers_of_each_sign_per_cm3": {"900 K": 2.7e+16}, "fermi_level_below_the_valence_band_top_eV": {"300 K": [-0.07, 0.0, 0.11, 0.41], "600 K": [-0.19, -0.07, 0.08, 0.4], "900 K": [-0.34, -0.16, 0.04, 0.36]}, "conductivity_mass_in_electron_masses": {"300 K": [0.54, 0.55, 0.59, 0.93], "600 K": [0.59, 0.59, 0.63, 0.98], "900 K": [0.65, 0.66, 0.69, 1.1]}, "seebeck_mass_in_electron_masses": {"300 K": [0.66, 0.66, 0.67, 0.76], "600 K": [0.68, 0.68, 0.69, 0.82], "900 K": [0.7, 0.71, 0.72, 0.87]}, "highest_power_factor_over_relaxation_time_1e10_W_per_m_K2_s": {"300 K": 4.1, "600 K": 11, "900 K": 19}, "doping_at_that_power_factor_per_cm3": {"300 K": 4e+19, "600 K": 1e+20, "900 K": 2e+20}, "seebeck_coefficient_at_that_power_factor_microvolt_per_K": {"300 K": 136, "600 K": 140, "900 K": 144}, "gap_of_these_bands_eV": 1.4}, "structure": {"cell": {"a": 4.37, "b": 11.988, "c": 6.247, "beta": 97.14}, "sites": [["Pd", "2a", 0, 0, 0], ["Sb", "4e", 0.1462, 0.1499, 0.518], ["S", "4e", 0.1664, 0.6662, 0.6746], ["S", "4e", 0.2692, 0.5474, 0.2133]], "relaxed_in": "r²SCAN+rVV10", "starting_structure": "a guess, made by putting other elements into another crystal's structure, and relaxing or resizing it with learned potentials"}, "ground_state": {"method": "r²SCAN+rVV10", "program": "dft", "energy_above_hull_meV_per_atom": 0, "magnetic_order": "none"}, "notes_on_the_results": {"notes": ["The bands are r²SCAN's, corrected by a fit to HSE06's own levels at 52 k-points. Near the edges the fit misses a point that is left out of it by about 8 meV, on average.", "The bands have a gap of 1.40 eV, against a gap of 0.81 eV in r²SCAN with spin–orbit coupling.", "Within 0.3 eV of their top, the valence bands have maxima at the zone-boundary point k = (0.5, 0, 0) (one valley). Here k is in the reciprocal axes of the conventional cell. Valleys with a barrier of under 15 meV between them count as one. Where two bands cross, the interpolation can make the crossing look like a valley.", "The sums count the calculated bands' states within 1.2 eV of the band edges, with BoltzTraP2's limit on the Fermi function's argument (fd._FD_XMAX) set to 60. For the second set, our script finds the mean squared velocity at each energy in bins of 0.005 meV, on up to eight randomly shifted k-meshes.", "BoltzTraP2 interpolated the bands from 2,868 k-points that symmetry leaves distinct, and misses further points near the edges by about 1 meV. The crystal's lattice planes lie up to 12.0 Å apart, so each k-point near a band edge was put on a line of 16 across the zone, at right angles to those planes. As a check, the sums were repeated with lines of half as many, and with a Fourier series that is smoother from one line to the next, each time with other random shifts. That changes the given tables of Seebeck coefficients and conductivities by 4% or less, with a coefficient's size taken as at least 86 μV/K and at most 500.", "The undoped values hang on the gap, and the coefficient above all on the assumption that electrons and holes have the same relaxation time. At 900 K they hold only for a perfect crystal, since a real one's defects can outnumber so few carriers. At 300 and 600 K so few carriers cross the gap that they aren't given.", "The remaining notes are on the crystal's structure and ground state.", "The crystal's relaxation began in space group P-1 with 14 atoms in the primitive cell, and ended within 0.03 Å of the higher symmetry of space group P2_1/c."]}, "run_times": {"this_property": ["r²SCAN single point (14 atoms, 30 k-points): 14 s on 4 vCPUs (AMD EPYC).", "r²SCAN single point (14 atoms, 120 k-points): 12 s on 16 vCPUs (AMD EPYC).", "r²SCAN single point with band energies, 3 runs (14 atoms, 72 k-points): from 8 s (bands at 30 k-points) to 19 s (bands at 215 k-points) on 16 vCPUs (AMD EPYC), summing to 37 s.", "r²SCAN+SOC single point with band energies, 10 runs (14 atoms, 64 k-points): from 32 s (bands at 14 k-points) to 2.2 min (bands at 101 k-points) on 16 vCPUs, summing to 12 min.", "Gaussian-process model of a hybrid's correction to the bands, 4 runs: 2 to 3 s each on 4 vCPUs (AMD EPYC), summing to 10 s.", "HSE06+SOC single point with band energies, 4 runs (14 atoms, 16 k-points, light settings): from 80 s (bands at 12 k-points) to 3.6 min (bands at 9 k-points) on 32 vCPUs (Intel Xeon), summing to 10 min.", "r²SCAN+SOC single point with band energies, 23 runs (14 atoms, 64 k-points): from 49 s to 2.7 min (both of those: bands at 100 k-points) on 16 vCPUs (Intel Xeon), summing to 38 min.", "BoltzTraP2, band interpolation and Boltzmann transport, 3 runs (14 atoms, 10 bands): from 26 s (1,436 irreducible k-points) to 2.0 min (2,868 irreducible k-points) on 4 vCPUs (AMD EPYC), summing to 4.2 min.", "BoltzTraP2, band interpolation and search for valleys (14 atoms, 10 bands, 586 irreducible k-points): 4 s on 4 vCPUs (AMD EPYC).", "Together these used 19 vCPU-hours."]}}